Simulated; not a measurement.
{"material": "Pmmn Ag₃Sn(100) on R-3m SrZrN₂(10-14)", "family": "metals on semiconductors and insulators", "design": {"substrate": "SrZrN2", "film": "Ag3Sn", "fit": 1}, "method": "One abrupt interface between two stoichiometric slabs in vacuum, at 0 K, with the film strained to the substrate. Indices are on the axes of each space group's standard setting. Each crystal was relaxed beforehand in r²SCAN+rVV10 in VASP. The learned potential PET-MAD ranked its faces and endings, and with D3 chose the arrangement, and but for magnetic metals and some other magnets set the film's thinning and inner displacements and each slab's far face, which DFT holds as they are. r²SCAN+rVV10 in our DFT code (PAW, 480 eV, dipole correction) relaxed up to 6 Å on each side of the interface, and the same atoms of each slab alone, for up to three pairs of endings. The values are those of the pair with the highest work of separation less the cost of its two cuts, which is the potential's less what the bare slabs gain in DFT. Band edges are those of the unstrained bulk crystals in HSE06, plus any spin–orbit shift from r²SCAN in VASP, lined up by the atoms' potentials in each slab's middle, and followed to the interface along any field there.", "check_against_measurements": {"summary": "The barriers were compared with published measurements on 249 pairs, whatever face was measured and with a pair's two barriers related by its measured gap, and were 0.45 eV off for electrons and 0.53 for holes (root mean square), with the largest misses on wide gaps. Their differences between two substrates under one metal beat predicting none, though for electrons only narrowly without the gaps of over 5 eV, but those between two metals on one substrate didn't: they were 0.44 eV off against 0.38, though 70% of those measured at 0.2 eV or more had the right sign. The works were compared with those of 62 pairs, mostly from liquid drops on ceramics or glass and then raised by 28% (the median by which the solid metals' calculated surface energies exceed their liquids' measured surface tensions), and were 0.76 J/m² too high on average, most of all on nitrides, SiC and diamond, and their differences were worse than predicting none (1.04 against 0.54 J/m²). The dipole is unchecked. Where two metals' barriers were calculated to differ by 0.65 eV or more, the measured difference was typically a third of that, so a ranking of metals is the calculation's, and may not hold in real contacts. The 25 electron barriers that were calculated at 0.6 eV or less, with 1.5 eV or more for holes, were 0.5 eV too low on average. About a fifth of the library was added after this comparison: most of its magnets, ordered alloys and semimetals, every crystal of over 24 atoms, and those with Pr, Nd or a noble gas. Eleven electron barriers with those metals, seven of them Cr's, were then 0.77 eV off, or 0.43 without Cr on BN, which was 2.2 eV too low. Three more were stopped unfinished.", "properties": {"electron barrier": {"bar": "missed, with an error in a change of substrate of 0.63 eV, against a bar of 0.40 and 1.31 for predicting no change", "least_change_taken_as_resolved": "0.65 eV"}, "hole barrier": {"bar": "missed, with an error in a change of substrate of 0.80 eV, against a bar of 0.40 and 1.71 for predicting no change", "least_change_taken_as_resolved": "0.8 eV"}}, "failed": {"a barrier's change between two metals on one substrate": "an error of 0.44 eV, against a bar of 0.40 and 0.38 for predicting no change", "work of separation": "an error in a change of 1.04 J/m², against a bar of 0.45 and 0.54 for predicting no change"}}, "warnings": ["Nothing tests how far the two crystals would react in time, or whether this interface could be grown. Other faces, endings or oxygen contents can give very different values."], "caution": "Some of these results are doubtful; see the notes after them.", "substrate": {"formula": "SrZrN2", "space_group": "R-3m", "lattice_lengths_A": [3.37, 3.37, 17.731], "face": "(10-14)", "cells_in_the_ending": 1, "outer_planes_before_relaxing": "SrZrN, N at 0.3 Å, SrZrN at 2.5 Å, N at 2.8 Å", "on_the_relaxed_bare_face": "each element's outermost atom lies at a depth of 0.0 Å for Sr, 0.2 Å for N and 0.4 Å for Zr", "hse06_gap_eV": 1.15, "r2scan_rvv10_gap_without_spin_orbit_coupling_eV": 0.6, "spin_orbit_coupling_included": true, "bare_ionisation_energy_eV": 3.5, "bare_electron_affinity_eV": 2.35}, "film": {"formula": "Ag3Sn", "space_group": "Pmmn", "lattice_lengths_A": [4.764, 6.022, 5.165], "face": "(100)", "cells_in_the_ending": 1, "outer_planes_before_relaxing": "Ag₃Sn, Ag₃Sn at 2.4 Å", "on_the_relaxed_bare_face": "each element's outermost atom lies at a depth of 0.0 Å for Sn and 0.1 Å for Ag", "note": "The lattice lengths are the unstrained crystal's, and the bare levels the strained film's.", "bare_work_function_eV": 4.51}, "fit": "3 cells of Ag₃Sn(100) on 4 of SrZrN₂(10-14), with [01-1] along [3-2-1-1], in 95.4 Å² and 220 atoms; the film is strained by +3.5% and −1.2% in the plane and −0.9% along its normal", "values": {"electron_barrier_eV": 0.29, "hole_barrier_eV": 0.86, "work_of_separation_J_per_m2": 0.96, "shortest_distance_across_A": 2.18, "interface_dipole_eV": 1.87}, "standard_errors": {}, "definitions": {"electron_barrier_eV": "The substrate's conduction edge less the Fermi level.", "hole_barrier_eV": "The Fermi level less the substrate's valence edge.", "work_of_separation_J_per_m2": "The energy to part the interface into two relaxed slabs, with the film still strained.", "shortest_distance_across_A": "The shortest distance between an atom of the substrate and one of the film.", "interface_dipole_eV": "How far joining raises the film's levels against the substrate's, from where a common vacuum level puts them."}, "search": ["the learned potential PET-MAD, with D3's dispersion, relaxed 32 placings, and has a work of separation of 1.08 J/m² for this one", "SrZrN₂ ends, before relaxing and in one cell of its face, in SrZrN, N at 0.3 Å, SrZrN at 2.5 Å, N at 2.8 Å", "Ag₃Sn ends, before relaxing and in one cell of its face, in Ag₃Sn, Ag₃Sn at 2.4 Å"], "other_endings": [], "bonding": "shortest distance across 2.18 Å (Sn–N, the film's atom first); contacts within 1.17 times their covalent radii and 0.7 Å of both atoms' shortest: Sn–N 1.0 per nm² at 2.18 Å, Ag–N 1.0 per nm² at 2.38 Å, Ag–Sr 8.4 per nm² at 3.10–3.77 Å, Sn–Sr 3.1 per nm² at 3.29–3.75 Å, Ag–Zr 3.1 per nm² at 3.36–3.70 Å, Sn–Zr 1.0 per nm² at 3.43 Å", "structure": {"cell_A": [[3.37, 7.076, 0.0], [-10.109, 7.076, 0.0], [0.0, 0.0, 48.0]], "symbols": "N Sr Zr N N Sr Zr N N Sr Zr N N Sr Zr N N Sr Zr N N Sr Zr N N Sr Zr N N Sr Zr N N Sr Zr N N Sr Zr N N Sr Zr N N Sr Zr N N Sr Zr N N Sr Zr N N Sr Zr N N Sr Zr N N Sr Zr N N Sr Zr N N Sr Zr N N Sr Zr N N Sr Zr N N Sr Zr N N Sr Zr N N Sr Zr N N Sr Zr N N Sr Zr N N Sr Zr N N Sr Zr N N Sr Zr N N Sr Zr N N Sr Zr N N Sr Zr N N Sr Zr N N Sr Zr N N Sr Zr N N Sr Zr N N Sr Zr N N Sr Zr N N Sr Zr N N Sr Zr N Ag Ag Ag Sn Ag Ag Ag Sn Ag Ag Ag Sn Ag Ag Ag Sn Ag Ag Ag Sn Ag Ag Ag Sn Ag Ag Ag Sn Ag Ag Ag Sn Ag Ag Ag Sn Ag Ag Ag Sn Ag Ag Ag Sn Ag Ag Ag Sn Ag Ag Ag Sn Ag Ag Ag Sn Ag Ag Ag Sn", "substrate_atoms": 160, "positions_from_the_learned_potential_A": [[-3.38, 8.83, 6.75], [-8.42, 6.74, 6.52], [-5.05, 10.27, 6.95], [-6.75, 4.77, 6.96], [-5.06, 10.39, 9.03], [-3.37, 8.35, 9.2], [-6.74, 4.92, 9.16], [-8.43, 6.38, 9.32], [-6.74, 4.93, 11.45], [-5.05, 10.0, 11.61], [-8.42, 6.46, 11.61], [-3.37, 7.98, 11.77], [-8.42, 6.54, 13.89], [-3.37, 11.6, 14.05], [-3.37, 8.06, 14.05], [-5.05, 9.59, 14.21], [-3.37, 8.14, 16.32], [-8.42, 6.13, 16.49], [-5.05, 9.67, 16.49], [-3.37, 11.19, 16.65], [-5.05, 9.75, 18.76], [-3.37, 7.73, 18.92], [-3.37, 11.27, 18.92], [-5.05, 12.8, 19.08], [-3.37, 11.35, 21.2], [-5.05, 9.34, 21.36], [-5.05, 12.88, 21.36], [-3.37, 7.32, 21.52], [-5.05, 12.96, 23.64], [-3.37, 10.94, 23.8], [-3.37, 7.4, 23.8], [-5.05, 8.93, 23.96], [-3.36, 7.48, 26.07], [-5.05, 12.58, 26.24], [-5.05, 8.96, 26.26], [-3.38, 10.53, 26.38], [-5.07, 9.08, 28.4], [-6.77, 7.13, 29.0], [-6.74, 10.62, 28.49], [-5.06, 12.07, 28.67], [-0.01, 8.83, 6.75], [-5.05, 6.74, 6.52], [-1.68, 10.27, 6.95], [-3.38, 4.77, 6.96], [-1.69, 10.39, 9.03], [0.0, 8.35, 9.2], [-3.37, 4.92, 9.16], [-5.06, 6.38, 9.32], [-3.37, 4.93, 11.45], [-1.68, 10.0, 11.61], [-5.05, 6.46, 11.61], [-0.0, 7.98, 11.77], [-5.05, 6.54, 13.89], [-3.37, 4.52, 14.05], [-0.0, 8.06, 14.05], [-1.68, 9.59, 14.21], [-0.0, 8.14, 16.32], [-5.05, 6.13, 16.49], [-1.68, 9.67, 16.49], [-3.37, 4.11, 16.65], [-1.68, 9.75, 18.76], [-0.0, 7.73, 18.92], [-3.37, 4.2, 18.92], [-5.05, 5.72, 19.08], [-3.37, 4.28, 21.2], [-1.68, 9.34, 21.36], [-5.05, 5.8, 21.36], [-0.0, 7.32, 21.52], [-5.05, 5.88, 23.64], [-3.37, 3.87, 23.8], [-0.0, 7.4, 23.8], [-1.68, 8.93, 23.96], [0.0, 7.48, 26.07], [-5.06, 5.52, 26.25], [-1.7, 8.95, 26.25], [-3.37, 3.49, 26.4], [-1.65, 9.1, 28.41], [-3.39, 7.18, 29.0], [-3.4, 10.67, 28.54], [-5.06, 5.0, 28.66], [-6.75, 8.83, 6.75], [1.68, 6.74, 6.52], [-8.42, 10.27, 6.95], [-6.75, 11.84, 6.96], [-8.43, 10.39, 9.03], [-6.74, 8.35, 9.2], [-6.74, 12.0, 9.16], [1.68, 6.38, 9.32], [-6.74, 12.01, 11.45], [-8.42, 10.0, 11.61], [1.68, 6.46, 11.61], [-6.74, 7.98, 11.77], [1.68, 6.54, 13.89], [-6.74, 11.6, 14.05], [-6.74, 8.06, 14.05], [-8.42, 9.59, 14.21], [-6.74, 8.14, 16.32], [1.68, 6.13, 16.49], [-8.42, 9.67, 16.49], [-6.74, 11.19, 16.65], [-8.42, 9.75, 18.76], [-6.74, 7.73, 18.92], [-6.74, 11.27, 18.92], [1.68, 5.72, 19.08], [-6.74, 11.35, 21.2], [-8.42, 9.34, 21.36], [1.68, 5.8, 21.36], [-6.74, 7.32, 21.52], [1.68, 5.88, 23.64], [-6.74, 10.94, 23.8], [-6.74, 7.4, 23.8], [-8.42, 8.93, 23.96], [-6.75, 7.48, 26.05], [1.69, 5.51, 26.22], [-8.41, 8.93, 26.23], [-6.73, 10.54, 26.36], [-8.43, 9.09, 28.39], [-0.02, 0.01, 28.91], [0.08, 3.51, 28.49], [1.7, 4.99, 28.63], [-0.01, 1.75, 6.75], [-1.68, 6.74, 6.52], [-1.68, 3.19, 6.95], [-0.01, 4.77, 6.96], [-1.69, 3.31, 9.03], [0.0, 1.27, 9.2], [-0.0, 4.92, 9.16], [-1.69, 6.38, 9.32], [-0.0, 4.93, 11.45], [-1.68, 2.92, 11.61], [-1.68, 6.46, 11.61], [-0.0, 0.91, 11.77], [-1.68, 6.54, 13.89], [-0.0, 4.52, 14.05], [-0.0, 0.99, 14.05], [-1.68, 2.51, 14.21], [-0.0, 1.07, 16.32], [-1.68, 6.13, 16.49], [-1.68, 2.59, 16.49], [-0.0, 4.11, 16.65], [-1.68, 2.67, 18.76], [-0.0, 0.66, 18.92], [-0.0, 4.2, 18.92], [-1.68, 5.72, 19.08], [-0.0, 4.28, 21.2], [-1.68, 2.26, 21.36], [-1.68, 5.8, 21.36], [-0.0, 0.25, 21.52], [-1.68, 5.88, 23.64], [-0.0, 3.87, 23.8], [-0.0, 0.33, 23.8], [-1.68, 1.85, 23.96], [0.0, 0.4, 26.05], [-1.68, 5.52, 26.32], [-1.68, 1.89, 26.26], [-0.01, 3.48, 26.38], [-1.67, 2.02, 28.41], [0.06, 7.17, 28.92], [-3.46, 3.53, 28.51], [-1.64, 5.07, 28.83], [1.63, 6.25, 41.22], [-1.37, 2.1, 41.23], [-0.86, 7.96, 41.2], [-1.16, 5.06, 41.48], [-2.59, 8.2, 38.9], [-0.59, 0.54, 38.91], [-0.11, 6.38, 38.9], [-3.12, 2.27, 38.9], [1.67, 6.23, 36.53], [-1.39, 2.06, 36.53], [-0.83, 7.96, 36.53], [-1.14, 5.03, 36.53], [-2.57, 8.17, 34.25], [-0.65, 0.55, 34.13], [-0.08, 6.34, 34.23], [-3.08, 2.22, 34.11], [1.53, 6.22, 31.83], [-1.48, 2.07, 31.53], [-0.94, 7.8, 31.92], [-1.45, 4.99, 31.06], [-3.98, 3.89, 41.22], [-3.61, 6.82, 41.23], [-6.47, 5.6, 41.2], [-3.41, 9.77, 41.48], [-8.2, 5.85, 38.9], [-2.83, 5.26, 38.91], [-5.72, 4.02, 38.9], [-5.37, 6.99, 38.9], [-3.95, 3.87, 36.53], [-3.63, 6.78, 36.53], [-6.44, 5.61, 36.53], [-3.39, 9.75, 36.53], [-8.22, 5.83, 34.17], [-2.82, 5.17, 34.21], [-5.66, 4.01, 34.19], [-5.44, 7.02, 34.23], [-3.98, 3.8, 31.79], [-3.69, 6.73, 32.04], [-6.35, 5.56, 31.88], [-3.36, 9.69, 31.76], [-6.23, 8.61, 41.22], [-5.86, 11.54, 41.23], [1.39, 3.24, 41.2], [-9.02, 7.41, 41.48], [-0.34, 3.49, 38.9], [-5.08, 9.97, 38.91], [-7.97, 8.74, 38.9], [-7.61, 11.7, 38.9], [-6.19, 8.59, 36.53], [-5.88, 11.49, 36.53], [1.42, 3.25, 36.53], [-9.0, 7.39, 36.53], [-0.32, 3.44, 34.05], [-5.07, 10.04, 34.14], [-7.95, 8.82, 34.21], [-7.59, 11.7, 34.06], [-6.16, 8.7, 31.86], [-5.75, 11.62, 31.58], [1.44, 3.32, 31.66], [-8.94, 7.51, 31.9]], "relaxed_positions_A": [[-3.38, 8.83, 6.75], [-8.42, 6.74, 6.52], [-5.05, 10.27, 6.95], [-6.75, 4.77, 6.96], [-5.06, 10.39, 9.03], [-3.37, 8.35, 9.2], [-6.74, 4.92, 9.16], [-8.43, 6.38, 9.32], [-6.74, 4.93, 11.45], [-5.05, 10.0, 11.61], [-8.42, 6.46, 11.61], [-3.37, 7.98, 11.77], [-8.42, 6.54, 13.89], [-3.37, 11.6, 14.05], [-3.37, 8.06, 14.05], [-5.05, 9.59, 14.21], [-3.37, 8.14, 16.32], [-8.42, 6.13, 16.49], [-5.05, 9.67, 16.49], [-3.37, 11.19, 16.65], [-5.05, 9.75, 18.76], [-3.37, 7.73, 18.92], [-3.37, 11.27, 18.92], [-5.05, 12.8, 19.08], [-3.37, 11.35, 21.2], [-5.05, 9.34, 21.36], [-5.05, 12.88, 21.36], [-3.37, 7.32, 21.52], [-5.05, 12.96, 23.64], [-3.37, 10.94, 23.8], [-3.37, 7.4, 23.8], [-5.05, 8.93, 23.96], [-3.35, 7.49, 26.09], [-5.05, 12.59, 26.27], [-5.05, 8.96, 26.27], [-3.38, 10.55, 26.4], [-5.09, 9.07, 28.4], [-6.76, 7.14, 29.0], [-6.76, 10.6, 28.48], [-5.09, 12.07, 28.76], [-0.01, 8.83, 6.75], [-5.05, 6.74, 6.52], [-1.68, 10.27, 6.95], [-3.38, 4.77, 6.96], [-1.69, 10.39, 9.03], [0.0, 8.35, 9.2], [-3.37, 4.92, 9.16], [-5.06, 6.38, 9.32], [-3.37, 4.93, 11.45], [-1.68, 10.0, 11.61], [-5.05, 6.46, 11.61], [0.0, 7.98, 11.77], [-5.05, 6.54, 13.89], [-3.37, 4.52, 14.05], [0.0, 8.06, 14.05], [-1.68, 9.59, 14.21], [0.0, 8.14, 16.32], [-5.05, 6.13, 16.49], [-1.68, 9.67, 16.49], [-3.37, 4.11, 16.65], [-1.68, 9.75, 18.76], [0.0, 7.73, 18.92], [-3.37, 4.2, 18.92], [-5.05, 5.72, 19.08], [-3.37, 4.28, 21.2], [-1.68, 9.34, 21.36], [-5.05, 5.8, 21.36], [0.0, 7.32, 21.52], [-5.05, 5.88, 23.64], [-3.37, 3.87, 23.8], [0.0, 7.4, 23.8], [-1.68, 8.93, 23.96], [-0.01, 7.49, 26.08], [-5.06, 5.53, 26.24], [-1.7, 8.94, 26.23], [-3.37, 3.5, 26.41], [-1.67, 9.11, 28.41], [-3.4, 7.2, 28.98], [-3.36, 10.65, 28.51], [-5.08, 4.99, 28.66], [-6.75, 8.83, 6.75], [1.68, 6.74, 6.52], [-8.42, 10.27, 6.95], [-6.75, 11.84, 6.96], [-8.43, 10.39, 9.03], [-6.74, 8.35, 9.2], [-6.74, 12.0, 9.16], [1.68, 6.38, 9.32], [-6.74, 12.01, 11.45], [-8.42, 10.0, 11.61], [1.68, 6.46, 11.61], [-6.74, 7.98, 11.77], [1.68, 6.54, 13.89], [-6.74, 11.6, 14.05], [-6.74, 8.06, 14.05], [-8.42, 9.59, 14.21], [-6.74, 8.14, 16.32], [1.68, 6.13, 16.49], [-8.42, 9.67, 16.49], [-6.74, 11.19, 16.65], [-8.42, 9.75, 18.76], [-6.74, 7.73, 18.92], [-6.74, 11.27, 18.92], [1.68, 5.72, 19.08], [-6.74, 11.35, 21.2], [-8.42, 9.34, 21.36], [1.68, 5.8, 21.36], [-6.74, 7.32, 21.52], [1.68, 5.88, 23.64], [-6.74, 10.94, 23.8], [-6.74, 7.4, 23.8], [-8.42, 8.93, 23.96], [-6.76, 7.49, 26.07], [1.68, 5.51, 26.22], [-8.42, 8.92, 26.22], [-6.73, 10.55, 26.38], [-8.44, 9.1, 28.4], [-0.04, 0.02, 28.91], [0.09, 3.5, 28.47], [1.68, 4.98, 28.65], [-0.01, 1.75, 6.75], [-1.68, 6.74, 6.52], [-1.68, 3.19, 6.95], [-0.01, 4.77, 6.96], [-1.69, 3.31, 9.03], [0.0, 1.27, 9.2], [-0.0, 4.92, 9.16], [-1.69, 6.38, 9.32], [0.0, 4.93, 11.45], [-1.68, 2.92, 11.61], [-1.68, 6.46, 11.61], [0.0, 0.91, 11.77], [-1.68, 6.54, 13.89], [0.0, 4.52, 14.05], [0.0, 0.99, 14.05], [-1.68, 2.51, 14.21], [0.0, 1.07, 16.32], [-1.68, 6.13, 16.49], [-1.68, 2.59, 16.49], [0.0, 4.11, 16.65], [-1.68, 2.67, 18.76], [0.0, 0.66, 18.92], [0.0, 4.2, 18.92], [-1.68, 5.72, 19.08], [0.0, 4.28, 21.2], [-1.68, 2.26, 21.36], [-1.68, 5.8, 21.36], [0.0, 0.25, 21.52], [-1.68, 5.88, 23.64], [0.0, 3.87, 23.8], [0.0, 0.33, 23.8], [-1.68, 1.85, 23.96], [0.0, 0.41, 26.07], [-1.69, 5.53, 26.31], [-1.68, 1.88, 26.26], [-0.01, 3.48, 26.39], [-1.69, 2.02, 28.41], [0.04, 7.18, 28.9], [-3.45, 3.52, 28.49], [-1.65, 5.06, 28.87], [1.67, 6.23, 41.25], [-1.33, 2.09, 41.26], [-0.82, 7.94, 41.24], [-1.13, 5.04, 41.51], [-2.55, 8.19, 38.93], [-0.55, 0.52, 38.95], [-0.07, 6.36, 38.94], [-3.09, 2.25, 38.93], [1.7, 6.21, 36.57], [-1.35, 2.04, 36.57], [-0.79, 7.95, 36.57], [-1.1, 5.02, 36.57], [-2.51, 8.16, 34.28], [-0.61, 0.55, 34.14], [-0.05, 6.35, 34.25], [-3.04, 2.24, 34.13], [1.54, 6.26, 31.85], [-1.46, 2.07, 31.52], [-0.88, 7.81, 31.92], [-1.44, 4.96, 31.04], [-3.95, 3.87, 41.25], [-3.58, 6.81, 41.26], [-6.44, 5.59, 41.24], [-3.37, 9.76, 41.51], [-8.17, 5.83, 38.93], [-2.8, 5.24, 38.95], [-5.69, 4.01, 38.94], [-5.33, 6.97, 38.93], [-3.91, 3.85, 36.57], [-3.6, 6.76, 36.57], [-6.41, 5.59, 36.57], [-3.35, 9.73, 36.57], [-8.2, 5.81, 34.08], [-2.82, 5.18, 34.23], [-5.65, 4.03, 34.22], [-5.4, 7.09, 34.22], [-3.94, 3.79, 31.8], [-3.58, 6.76, 32.05], [-6.17, 5.6, 31.91], [-3.31, 9.68, 31.8], [-6.2, 8.59, 41.25], [-5.83, 11.52, 41.26], [1.42, 3.23, 41.24], [-8.99, 7.4, 41.51], [-0.31, 3.47, 38.93], [-5.04, 9.96, 38.95], [-7.93, 8.72, 38.94], [-7.58, 11.69, 38.93], [-6.16, 8.57, 36.57], [-5.85, 11.48, 36.57], [1.46, 3.23, 36.57], [-8.97, 7.38, 36.57], [-0.31, 3.43, 34.16], [-5.04, 10.06, 34.15], [-7.92, 8.84, 34.23], [-7.58, 11.72, 34.04], [-6.23, 8.96, 31.82], [-5.35, 11.79, 31.11], [1.23, 3.4, 31.66], [-8.88, 7.58, 31.91]], "largest_force_eV_per_A": 0.057}, "notes_on_the_results": {"known_limit": "Against measurements of liquid metals on crystals with a gap, this method's works of separation did worse than predicting no change. They are those of ideal, clean faces, and can be many times the measured ones, above all on diamond, SiC and nitrides. Our DFT code often warns that a k-mesh, which is shifted off Γ, lacks the crystal's symmetry. For 107 bulk crystals with that warning, the HSE06 gaps were within 0.1 eV of VASP's. Its effect on the slabs is untested. "}, "run_times": ["structure search with the learned potential PET-MAD and D3 (220 atoms): 221 s on 16 vCPUs (AMD EPYC).", "r²SCAN+rVV10 potentials and edges of a bulk crystal in our DFT code (4 atoms): 5 s on 16 vCPUs (AMD EPYC).", "HSE06 band edges of a bulk crystal in our DFT code (4 atoms): 13 s on 16 vCPUs (AMD EPYC).", "r²SCAN+rVV10 relaxation of a slab in our DFT code, 3 runs (60 to 220 atoms): 53 to 1,287 s each on 16 vCPUs (AMD EPYC, Intel Xeon).", "r²SCAN+rVV10 single point of a slab in our DFT code (220 atoms): 515 s on 60 vCPUs (Intel Xeon).", "r²SCAN+rVV10 single point of a slab in our DFT code, 2 runs (60 to 160 atoms): 273 to 301 s each on 16 vCPUs (Intel Xeon)."]}